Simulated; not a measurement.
{"series": "Adsorption of InMe3 on H-ended (100) faces, beyond DFT", "what_changes": "the semiconductor", "about": "These values are gathered from the members' own records, and the series may have further members that aren't given here. A pair of members is compared in the methods that have both. The methods disagree on it if two put it in opposite orders, each by more than any stated margin, and it's otherwise too close to tell if one is within that margin. Signs are counted likewise. A percentage is null where the mean size is within the margin. Agreement between methods doesn't show that they're right.", "quantities": [{"quantity": "adsorption energy, in eV", "methods_and_checks": ["Plane-wave PAW DFT, with one adsorbate in a periodic slab's cell. A learned potential proposed the poses, r²SCAN+rVV10 relaxed the best, and the other functionals took its lowest structure, which they relaxed again on metals and left as it was elsewhere, so another form may be lower in them. Each value is for the lowest structure found in which the adsorbate stays whole, counted from the clean slab and the free adsorbate, and is negative for binding. A member that reacted in every start, or in effect in its lowest structure, is missing. Reactions weren't searched for and no barrier was calculated, so a member with no remark on a lower product may be only metastable too. Members can also differ in their cell, as each one's coverage shows, and unlike surfaces in their slab's thickness and in how fully they're ended. The methods beyond DFT are single points on r²SCAN+rVV10's structures. The RPA takes the whole slab and PBEsol's orbitals, and rSE adds renormalised single excitations. A CCSD(T)-corrected value is RPA+rSE's on the slab, or failing that r²SCAN+rVV10's, plus CCSD(T)'s difference from it on a capped cluster."], "members": [{"member": "Si(100)-(2×1), with one H on each dimer atom", "note": "0.8 per nm²; In partly bonded to the surface's H at 2.24 Å; the search also met a lower product of a reaction, at -1.52 eV in r²SCAN+rVV10; in r²SCAN+rVV10 its class is unchecked against measurements; in CCSD(T) its class is unchecked against measurements", "CCSD(T)-corrected": -0.49, "RPA+rSE": -0.51, "RPA": -0.39, "r²SCAN+rVV10": -0.5, "rev-vdW-DF2": -0.46, "RPBE-D3": -0.41, "HSE06-D3": -0.63, "ωB97M-V": -0.56}, {"member": "Si₀.₅Ge₀.₅(100)-(2×1), with one H on each dimer atom", "note": "0.8 per nm²; In partly bonded to the surface's H at 2.22 Å; the search also met a lower product of a reaction, at -0.97 eV in r²SCAN+rVV10; in r²SCAN+rVV10 its class is unchecked against measurements; in RPA+rSE its class is unchecked against measurements", "RPA+rSE": -0.55, "RPA": -0.42, "r²SCAN+rVV10": -0.54, "rev-vdW-DF2": -0.48, "RPBE-D3": -0.44, "HSE06-D3": -0.67, "ωB97M-V": -0.58}], "agreement": {"margin": 0.05, "all methods": {"on_each_member's_sign": {"agree": 2, "disagree": 0}, "on_each_pair's_order": {"agree": 0, "disagree": 0, "too_close_to_tell": 1}}, "RPA against RPA+rSE": {"on_each_member's_sign": {"agree": 2, "disagree": 0}, "on_each_pair's_order": {"agree": 0, "disagree": 0, "too_close_to_tell": 1}, "mean_difference": 0.125, "mean_absolute_difference_as_percent_of_the_mean_size": 23.6, "mean_absolute_difference_in_changes_between_members_as_percent_of_their_mean_size": null}, "r²SCAN+rVV10 against RPA+rSE": {"on_each_member's_sign": {"agree": 2, "disagree": 0}, "on_each_pair's_order": {"agree": 0, "disagree": 0, "too_close_to_tell": 1}, "mean_difference": 0.01, "mean_absolute_difference_as_percent_of_the_mean_size": 1.9, "mean_absolute_difference_in_changes_between_members_as_percent_of_their_mean_size": null}, "rev-vdW-DF2 against RPA+rSE": {"on_each_member's_sign": {"agree": 2, "disagree": 0}, "on_each_pair's_order": {"agree": 0, "disagree": 0, "too_close_to_tell": 1}, "mean_difference": 0.06, "mean_absolute_difference_as_percent_of_the_mean_size": 11.3, "mean_absolute_difference_in_changes_between_members_as_percent_of_their_mean_size": null}, "RPBE-D3 against RPA+rSE": {"on_each_member's_sign": {"agree": 2, "disagree": 0}, "on_each_pair's_order": {"agree": 0, "disagree": 0, "too_close_to_tell": 1}, "mean_difference": 0.105, "mean_absolute_difference_as_percent_of_the_mean_size": 19.8, "mean_absolute_difference_in_changes_between_members_as_percent_of_their_mean_size": null}, "HSE06-D3 against RPA+rSE": {"on_each_member's_sign": {"agree": 2, "disagree": 0}, "on_each_pair's_order": {"agree": 0, "disagree": 0, "too_close_to_tell": 1}, "mean_difference": -0.12, "mean_absolute_difference_as_percent_of_the_mean_size": 22.6, "mean_absolute_difference_in_changes_between_members_as_percent_of_their_mean_size": null}, "ωB97M-V against RPA+rSE": {"on_each_member's_sign": {"agree": 2, "disagree": 0}, "on_each_pair's_order": {"agree": 0, "disagree": 0, "too_close_to_tell": 1}, "mean_difference": -0.04, "mean_absolute_difference_as_percent_of_the_mean_size": 7.5, "mean_absolute_difference_in_changes_between_members_as_percent_of_their_mean_size": null}}}]}